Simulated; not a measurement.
{"title": "Li dissolved in Ti₂AlN", "series": ["Guests in Ti₂AlN, between the sites", "Guests in Ti₂AlN, on the Al site", "Guests in Ti₂AlN, on the Ti site", "Li in conducting nitrides, between the sites", "Li in conducting nitrides, on a metal's site"], "method": "Plane-wave PAW DFT in our DFT code, in a neutral periodic cell of the ideal crystal, of fixed size, at 0 K, with no zero-point energy or spin–orbit coupling. The learned potential PET-OMat-S 1.0 proposed starting structures, and gives none of the values. r²SCAN relaxed them with quicker settings: a 2×2×2 k-mesh, a smearing of 0.2 eV, coarser grids, larger cores for a host's late metals, and plane waves that fade out around 390 eV. r²SCAN's energies are single points at those structures, on a 6×6×5 mesh (interpolated from a coarser one) with that cutoff at 510 eV and a search for lower electronic and magnetic states, and are extrapolated from a smearing of 0.1 eV to none. PBEsol, RPBE and optB86b-vdW gave single points on the coarse mesh, with spin only where r²SCAN has moments and with those structures stretched to each one's own lattice, and take r²SCAN's correction for the mesh.", "definitions": "A solution energy is that of putting one guest atom in the crystal, and is positive where that costs energy. The guest comes from body-centred cubic Li. A removed host atom joins its own pure element (hexagonal close-packed Ti; face-centred cubic Al; N₂ gas), so energies for different sites aren't for one equilibrium. A relaxation volume is by how much the defect would swell the crystal at a fixed shape (which the bulk modulus also assumes), from the cell's pressure. The strain energy is roughly what that swelling would take off the solution energy, and hasn't been taken off.", "known_errors": "These solution energies haven't been checked against measurements. In tests, a final mesh 1.6 times as dense moved 9 solution energies by 0.03 eV on average (0.9% of their size, and 0.06 eV at most). Cells of twice the size moved 15 solution energies by 0.05 eV on average (1.4% of their size, and 0.19 eV at most). VASP in our DFT code's place moved 9 solution energies by 0.01 eV on average (0.3% of their size, and 0.03 eV at most).", "host": {"name": "Ti₂AlN", "structure": "layered MAX phase", "space_group": "P6_3/mmc (194)", "r²SCAN lattice constants, Å": [2.977, 2.977, 13.621], "r²SCAN bulk modulus, GPa": 167, "supercell": "128 sites, at least 11.91 Å from their images", "formation energy, eV per atom": {"r²SCAN": -1.3, "PBEsol": -1.29, "RPBE": -1.07, "optB86b-vdW": -1.28}, "r²SCAN mean Bader charges, e": {"Ti": 1.36, "Al": -0.84, "N": -1.88}}, "sites": {"on the Ti site": {"solution energy, eV": {"against pure Ti": {"r²SCAN": 1.87, "PBEsol": 1.94, "RPBE": 1.65, "optB86b-vdW": 1.83}}, "agreement": "r²SCAN, PBEsol, RPBE and optB86b-vdW put it from 1.65 to 1.94 eV, a spread of 16% of r²SCAN's value.", "in r²SCAN": {"guest's nearest atoms' distances, Å": {"N": [2.09, 2.09, 2.09]}, "guest's Bader charge, e": 0.86, "guest's Bader volume, Å³": 3.0, "guest's moment, μB": 0.0, "relaxation volume, Å³": 0.8, "those distances in the perfect crystal, Å": {"N": [2.08, 2.08, 2.08]}, "guest's distance from the site, Å": 0.04, "largest move of a host atom, Å": 0.05, "strain energy of the fixed cell, eV": 0.0, "atoms around the guest (x y z from it, Å)": "N -1.52 -0.88 1.14; N 1.52 -0.88 1.14; N 0.00 1.76 1.14; Ti 1.46 0.85 2.26; Ti 0.00 -1.69 2.25; Ti -1.47 0.85 2.25; Al 1.49 0.86 -2.28; Al 0.00 -1.72 -2.28; Al -1.49 0.86 -2.28; Ti -1.49 -2.56 -0.01; Ti -2.96 -0.01 -0.01; Ti 1.49 -2.56 -0.01; Ti 2.96 -0.01 -0.01; Ti 1.47 2.57 -0.01; Ti -1.47 2.58 -0.01"}}, "on the Al site": {"solution energy, eV": {"against pure Al": {"r²SCAN": 1.65, "PBEsol": 1.55, "RPBE": 1.45, "optB86b-vdW": 1.56}}, "agreement": "r²SCAN, PBEsol, RPBE and optB86b-vdW put it from 1.45 to 1.65 eV, a spread of 12% of r²SCAN's value.", "in r²SCAN": {"guest's nearest atoms' distances, Å": {"Ti": [2.85, 2.85, 2.85, 2.86, 2.86, 2.86], "Al": [2.93, 2.93, 2.93, 2.93, 2.94, 2.94]}, "guest's moment, μB": 0.0, "relaxation volume, Å³": 2.7, "those distances in the perfect crystal, Å": {"Ti": [2.82, 2.82, 2.82, 2.82, 2.82, 2.82], "Al": [2.98, 2.98, 2.98, 2.98, 2.98, 2.98]}, "guest's distance from the site, Å": 0.01, "largest move of a host atom, Å": 0.05, "strain energy of the fixed cell, eV": 0.0, "atoms around the guest (x y z from it, Å)": "Ti 0.00 1.72 -2.27; Ti 1.49 -0.86 -2.27; Ti -1.49 -0.86 -2.27; Ti 0.00 1.72 2.28; Ti 1.49 -0.86 2.28; Ti -1.49 -0.86 2.28; Al 1.46 2.54 0.00; Al 2.93 -0.01 0.00; Al -1.46 2.54 0.00; Al 1.47 -2.54 0.00; Al -2.94 -0.01 0.00; Al -1.47 -2.54 0.00"}}, "added, as an interstitial": {"solution energy, eV": {"r²SCAN": 1.95, "PBEsol": 1.94, "RPBE": 1.89, "optB86b-vdW": 1.89}, "agreement": "r²SCAN, PBEsol, RPBE and optB86b-vdW put it from 1.89 to 1.95 eV, a spread of 3% of r²SCAN's value.", "in r²SCAN": {"form": "The guest lies off the sites, 1.72 Å from the nearest.", "guest's nearest atoms' distances, Å": {"Al": [2.15, 2.15, 2.16], "Ti": [2.79, 2.79, 2.79, 2.8, 2.8, 2.8]}, "guest's Bader charge, e": 0.76, "guest's Bader volume, Å³": 2.7, "guest's moment, μB": 0.0, "relaxation volume, Å³": 8.3, "atoms around the guest (x y z from it, Å)": "Al 0.01 -2.15 0.00; Al -1.86 1.09 0.00; Al 1.87 1.08 0.00; Ti -1.49 -0.86 -2.20; Ti 1.49 -0.86 -2.20; Ti 0.00 1.72 -2.20; Ti 1.49 -0.86 2.20; Ti -1.49 -0.86 2.21; Ti 0.00 1.72 2.20; N 0.01 0.00 -3.38; N 0.00 0.00 3.38; Al -2.99 -1.73 0.00; Al 3.00 -1.73 0.00; Al 0.01 3.46 0.00", "strain energy of the fixed cell, eV": 0.02}}}, "run_times": ["r²SCAN relaxation of the perfect supercell, in our DFT code (128 atoms): 70 s on 16 vCPUs (AMD EPYC).", "r²SCAN single points at the full cutoff, on the fine mesh with a search for lower electronic states, and on the coarse mesh, in our DFT code, 7 runs (128 to 129 atoms): 373 to 1,593 s each on 32 vCPUs (AMD EPYC, Intel Xeon).", "single points in PBEsol, RPBE, optB86b-vdW, in our DFT code, 4 runs (128 to 129 atoms): 147 to 2,526 s each on 8 vCPUs (AMD EPYC, Intel Xeon).", "relaxations of a reference crystal or molecule in each functional, in our DFT code, 10 runs (1 to 8 atoms): 4 to 39 s each on 8 vCPUs (AMD EPYC, Intel Xeon).", "a search for single sites' forms with the learned potential PET-OMat-S 1.0, which only proposes structures, 2 runs (128 atoms): 97 to 207 s each on 4 vCPUs (AMD EPYC).", "r²SCAN relaxations of one site, in our DFT code, 2 runs (128 atoms): 266 to 938 s each on 8 vCPUs (Intel Xeon).", "a search for forms and paths with the learned potential PET-OMat-S 1.0, which only proposes structures (129 atoms): 907 s on 8 vCPUs (Intel Xeon).", "a stretch of the search for the lowest path, which is many r²SCAN relaxations and elastic bands, in our DFT code, 2 runs (129 atoms): 3 to 3,103 s each on 16 vCPUs (AMD EPYC, Intel Xeon)."]}